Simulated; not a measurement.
{"formula": "Cu5Ge4", "space_group": "C2", "property": "Bader charges", "method": {"name": "r²SCAN, with Bader's analysis of the density", "program": "our DFT code", "known_error": "In our tests on over 100 crystals, our DFT code's and VASP's mean charges of an element differed by 0.01 e in the median, and by about 0.3 e at most, in perchlorates, where our DFT code's match a calculation with all the electrons."}, "notes": ["A Bader charge is not an oxidation state: in a salt it's usually smaller, and in an alloy it also counts how the atoms share the space.", "Our own script averages the atoms' charges, and gives any maximum of the density on a bond between two like atoms of a non-metal or metalloid to those atoms.", "Electrons between the atoms, as in an electride, count as an atom's unless the density has a maximum there."], "values": {"mean_charges_e": {"Cu": -0.02, "Ge": 0.03}, "mean_basin_volumes_Å3": {"Cu": 12.3, "Ge": 17.7}}, "structure": {"cell": {"a": 11.808, "b": 6.812, "c": 9.849, "beta": 90.34}, "sites": [["Cu", "2a", 0, 0, 0], ["Cu", "4c", 0.0011, 0.3313, 0.8742], ["Cu", "4c", 0.0031, 0.3363, 0.6228], ["Cu", "4c", 0.1638, 0.8417, 0.874], ["Cu", "4c", 0.1661, 0.8407, 0.623], ["Cu", "4c", 0.1694, 0.8318, 0.378], ["Cu", "4c", 0.166, 0.8374, 0.1262], ["Cu", "4c", 0.1686, 0.1717, 0.7493], ["Ge", "2a", 0, 0.6444, 0], ["Ge", "2b", 0, 0.6679, 0.5], ["Ge", "4c", 0.0096, 0.9905, 0.2673], ["Ge", "4c", 0.1536, 0.4942, 0.2508], ["Ge", "4c", 0.1652, 0.5272, 0.7503], ["Ge", "4c", 0.1677, 0.1711, 0.4819], ["Ge", "4c", 0.178, 0.1805, 0.0153]], "relaxed_in": "r²SCAN", "starting_structure": "a guess, made by putting other elements into another crystal's structure, and relaxing or resizing it with learned potentials"}, "ground_state": {"method": "r²SCAN", "program": "our DFT code", "energy_above_hull_meV_per_atom": 110, "magnetic_order": "none"}, "run_times": {"this_property": ["Our DFT code, r²SCAN single point with Bader charges (27 atoms, 240 k-points): 59 s on 16 vCPUs (AMD EPYC)."]}}